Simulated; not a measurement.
{"series": "Adsorption of Si2Cl6 on rutile TiO₂(110)", "what_changes": "how the surface is ended", "about": "These values are gathered from the members' own records, and the series may have further members that aren't given here. A pair of members is compared in the methods that have both. The methods disagree on it if two put it in opposite orders, each by more than any stated margin, and it's otherwise too close to tell if one is within that margin. Signs are counted likewise. A percentage is null where the mean size is within the margin. Agreement between methods doesn't show that they're right.", "quantities": [{"quantity": "adsorption energy, in eV", "methods_and_checks": ["Plane-wave PAW DFT, with one adsorbate in a periodic slab's cell. A learned potential proposed the poses, r²SCAN+rVV10 relaxed the best, and the other functionals took its lowest structure, which they relaxed again on metals and left as it was elsewhere, so another form may be lower in them. Each value is for the lowest structure found in which the adsorbate stays whole, counted from the clean slab and the free adsorbate, and is negative for binding. A member that reacted in every start, or in effect in its lowest structure, is missing. Reactions weren't searched for and no barrier was calculated, so a member with no remark on a lower product may be only metastable too. Members can also differ in their cell, as each one's coverage shows, and unlike surfaces in their slab's thickness and in how fully they're ended."], "members": [{"member": "bare rutile TiO₂(110)", "note": "0.9 per nm²; Cl bonded to the surface's Ti at 2.90 Å; the search also met a lower product of a reaction, at -3.23 eV in r²SCAN+rVV10; its class is unchecked against measurements", "r²SCAN+rVV10": -0.8, "rev-vdW-DF2": -0.65, "RPBE-D3": -0.66, "HSE06-D3": -1.05, "ωB97M-V": -0.88}, {"member": "chlorinated rutile TiO₂(110), with 2.6 terminal Cl and 2.6 bridging Cl per nm²", "note": "0.9 per nm²; Cl partly bonded to the surface's Ti at 3.19 Å; its class is unchecked against measurements", "r²SCAN+rVV10": -0.67, "rev-vdW-DF2": -0.58, "RPBE-D3": -0.59, "HSE06-D3": -0.94, "ωB97M-V": -0.77}, {"member": "fluorinated rutile TiO₂(110), with 5.2 terminal F and 5.2 bridging F per nm²", "note": "0.9 per nm²; no bond to the surface; counted from a metastable form of the clean slab; the search also met a lower product of a reaction, at -2.70 eV in r²SCAN+rVV10; that product may have a partly filled band, so its energy may depend more than usual on the coverage; its class is unchecked against measurements; its own record has a doubt", "r²SCAN+rVV10": -0.53, "rev-vdW-DF2": -0.39, "RPBE-D3": -0.44, "HSE06-D3": -0.74, "ωB97M-V": -0.58}], "agreement": {"margin": 0.05, "all methods": {"on_each_member's_sign": {"agree": 3, "disagree": 0}, "on_each_pair's_order": {"agree": 3, "disagree": 0}}, "rev-vdW-DF2 against r²SCAN+rVV10": {"on_each_member's_sign": {"agree": 3, "disagree": 0}, "on_each_pair's_order": {"agree": 3, "disagree": 0}, "mean_difference": 0.127, "mean_absolute_difference_as_percent_of_the_mean_size": 19.0, "mean_absolute_difference_in_changes_between_members_as_percent_of_their_mean_size": 22.2}, "RPBE-D3 against r²SCAN+rVV10": {"on_each_member's_sign": {"agree": 3, "disagree": 0}, "on_each_pair's_order": {"agree": 3, "disagree": 0}, "mean_difference": 0.103, "mean_absolute_difference_as_percent_of_the_mean_size": 15.5, "mean_absolute_difference_in_changes_between_members_as_percent_of_their_mean_size": 22.2}, "HSE06-D3 against r²SCAN+rVV10": {"on_each_member's_sign": {"agree": 3, "disagree": 0}, "on_each_pair's_order": {"agree": 3, "disagree": 0}, "mean_difference": -0.243, "mean_absolute_difference_as_percent_of_the_mean_size": 36.5, "mean_absolute_difference_in_changes_between_members_as_percent_of_their_mean_size": 22.2}, "ωB97M-V against r²SCAN+rVV10": {"on_each_member's_sign": {"agree": 3, "disagree": 0}, "on_each_pair's_order": {"agree": 3, "disagree": 0}, "mean_difference": -0.0767, "mean_absolute_difference_as_percent_of_the_mean_size": 11.5, "mean_absolute_difference_in_changes_between_members_as_percent_of_their_mean_size": 18.5}}}]}